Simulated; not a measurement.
{"material": "Cmc2₁ Ge₂ON₂(110) on Pnma LaRhO₃(110)", "family": "junctions of semiconductors and insulators", "design": {"substrate": "LaRhO3", "film": "Ge2ON2", "fit": 1}, "method": "One abrupt interface between two stoichiometric slabs in vacuum, at 0 K, with the film strained to the substrate. Indices are on the axes of each space group's standard setting. Each crystal was relaxed beforehand in r²SCAN+rVV10 in VASP. The learned potential PET-MAD ranked its faces and endings, and with D3 chose the arrangement, and but for magnetic metals and some other magnets set the film's thinning and inner displacements and each slab's far face, which DFT holds as they are. r²SCAN+rVV10 in our DFT code (PAW, 480 eV, dipole correction) relaxed up to 6 Å on each side of the interface, and the same atoms of each slab alone, for up to three pairs of endings. The values are those of the pair with the highest work of separation less the cost of its two cuts, which is the potential's less what the bare slabs gain in DFT. Band edges are those of the unstrained bulk crystals in HSE06, plus any spin–orbit shift from r²SCAN in VASP, lined up by the atoms' potentials in each slab's middle, and followed to the interface along any field there.", "check_against_measurements": {"summary": "The valence offsets were compared with published measurements on 103 pairs, whatever face was measured, and the conduction offsets on 40, many of them derived from measured gaps. They were 0.91 and 0.93 eV off (root mean square). Half of the valence offsets were within 0.38 eV, but 19 missed by over 1 eV, and the worst by 3.9 eV. Sorted afterwards, those with a face that is said to be made neutral by a partly filled plane, or with a warning of a field, did no better than predicting no change, and those with a gap of over 6 eV were about 1.2 eV off. The work and the dipole are unchecked. About a fifth of the library was added after this comparison: most of its magnets, ordered alloys and semimetals, every crystal of over 24 atoms, and those with Pr, Nd or a noble gas.", "properties": {"valence offset": {"bar": "missed, with a mean error in a change of 0.92 eV, against a bar of 0.35 and 1.76 for predicting no change", "least_change_taken_as_resolved": "0.95 eV"}, "conduction offset": {"bar": "missed, with a mean error in a change of 0.70 eV, against a bar of 0.35 and 1.42 for predicting no change", "least_change_taken_as_resolved": "0.95 eV"}}}, "warnings": ["Nothing tests how far the two crystals would react in time, or whether this interface could be grown. Other faces, endings or oxygen contents can give very different values."], "caution": "Some of these results are doubtful; see the notes after them.", "substrate": {"formula": "LaRhO3", "space_group": "Pnma", "lattice_lengths_A": [5.721, 7.881, 5.514], "face": "(110)", "cells_in_the_ending": 1, "outer_planes_before_relaxing": "Rh, LaO at 0.8 Å, O₄ at 1.2 Å, LaO at 1.5 Å (the cut goes through a plane of Rh₂, and leaves it partly filled, with Rh)", "on_the_relaxed_bare_face": "each element's outermost atom lies at a depth of 0.0 Å for Rh, 0.2 Å for O and 0.3 Å for La", "hse06_gap_eV": 2.15, "r2scan_rvv10_gap_without_spin_orbit_coupling_eV": 0.87, "spin_orbit_coupling_included": true, "bare_ionisation_energy_eV": 4.74, "bare_electron_affinity_eV": 2.59}, "film": {"formula": "Ge2ON2", "space_group": "Cmc2_1", "lattice_lengths_A": [9.301, 5.747, 5.109], "face": "(110)", "cells_in_the_ending": 1, "outer_planes_before_relaxing": "GeN, O at 0.4 Å, GeN at 1.4 Å, GeN at 1.9 Å", "on_the_relaxed_bare_face": "each element's outermost atom lies at a depth of 0.0 Å for N, 0.4 Å for Ge and 0.4 Å for O", "note": "The lattice lengths are the unstrained crystal's, and the bare levels the strained film's.", "hse06_gap_eV": 4.46, "r2scan_rvv10_gap_without_spin_orbit_coupling_eV": 3.38, "spin_orbit_coupling_included": true, "bare_ionisation_energy_eV": 7.83, "bare_electron_affinity_eV": 3.37}, "fit": "2 cells of Ge₂ON₂(110) on 1 of LaRhO₃(110), with [1-10] along [001], in 53.7 Å² and 180 atoms; the film is strained by +0.9% and −4.7% in the plane and +0.8% along its normal", "values": {"valence_offset_eV": -0.65, "conduction_offset_eV": 1.66, "work_of_separation_J_per_m2": 2.3, "shortest_distance_across_A": 1.8, "interface_dipole_eV": 2.44, "alignment": "straddling (type I), with the lower conduction edge in LaRhO₃ and the higher valence edge in LaRhO₃"}, "standard_errors": {}, "definitions": {"valence_offset_eV": "The film's valence edge less the substrate's.", "conduction_offset_eV": "The film's conduction edge less the substrate's.", "work_of_separation_J_per_m2": "The energy to part the interface into two relaxed slabs, with the film still strained.", "shortest_distance_across_A": "The shortest distance between an atom of the substrate and one of the film.", "interface_dipole_eV": "How far joining raises the film's levels against the substrate's, from where a common vacuum level puts them."}, "search": ["the learned potential PET-MAD, with D3's dispersion, relaxed 32 placings, and has a work of separation of 2.41 J/m² for this one", "LaRhO₃ ends, before relaxing and in one cell of its face, in Rh, LaO at 0.8 Å, O₄ at 1.2 Å, LaO at 1.5 Å (the cut goes through a plane of Rh₂, and leaves it partly filled, with Rh)", "Ge₂ON₂ ends, before relaxing and in one cell of its face, in GeN, O at 0.4 Å, GeN at 1.4 Å, GeN at 1.9 Å"], "other_endings": [], "bonding": "shortest distance across 1.80 Å (Ge–O, the film's atom first); contacts within 1.17 times their covalent radii and 0.7 Å of both atoms' shortest: Ge–O 1.9 per nm² at 1.80 Å, N–Rh 1.9 per nm² at 2.08 Å, Ge–Rh 1.9 per nm² at 2.30 Å, N–La 3.7 per nm² at 2.48–2.75 Å, O–La 1.9 per nm² at 2.98 Å", "structure": {"cell_A": [[5.514, 0.0, 0.0], [0.0, 9.739, 0.0], [0.0, 0.0, 56.0]], "symbols": "Rh O La O O O O La O Rh Rh O La O O O O La O Rh Rh O La O O O O La O Rh Rh O La O O O O La O Rh Rh O La O O O O La O Rh Rh O La O O O O La O Rh Rh O La O O O O La O Rh Rh O La O O O O La O Rh Rh O La O O O O La O Rh Rh O La O O O O La O Rh N Ge O N Ge Ge N O Ge N N Ge O N Ge Ge N O Ge N N Ge O N Ge Ge N O Ge N N Ge O N Ge Ge N O Ge N N Ge O N Ge Ge N O Ge N N Ge O N Ge Ge N O Ge N N Ge O N Ge Ge N O Ge N N Ge O N Ge Ge N O Ge N", "substrate_atoms": 100, "positions_from_the_learned_potential_A": [[0.21, 6.91, 7.16], [1.54, 5.68, 7.16], [5.51, 3.32, 7.54], [0.37, 8.79, 7.32], [1.34, 1.52, 7.75], [4.05, 1.09, 7.76], [3.32, 3.77, 7.8], [2.81, 8.91, 7.94], [4.05, 6.74, 8.04], [2.7, 5.4, 8.76], [0.07, 0.42, 8.78], [1.06, 4.32, 9.44], [2.74, 2.34, 9.63], [2.1, 7.17, 9.74], [1.75, 0.13, 9.97], [4.41, 8.94, 9.99], [5.1, 2.09, 9.95], [5.36, 6.79, 10.23], [3.85, 4.76, 10.4], [0.02, 3.71, 11.11], [2.74, 8.56, 11.11], [1.68, 2.71, 11.8], [0.08, 0.63, 11.98], [0.54, 5.37, 12.15], [1.08, 8.22, 12.26], [3.83, 7.25, 12.26], [3.29, 0.35, 12.36], [2.84, 5.09, 12.54], [4.44, 3.01, 12.72], [2.76, 2.02, 13.42], [0.0, 6.89, 13.42], [1.08, 1.03, 14.11], [2.67, 8.69, 14.29], [2.22, 3.69, 14.47], [1.68, 6.54, 14.57], [4.44, 5.57, 14.57], [4.98, 8.41, 14.68], [5.43, 3.41, 14.86], [3.83, 1.33, 15.03], [0.0, 0.34, 15.73], [2.76, 5.21, 15.73], [1.68, 9.09, 16.43], [0.08, 7.01, 16.61], [0.54, 2.01, 16.78], [1.08, 4.86, 16.89], [3.83, 3.89, 16.89], [3.29, 6.73, 16.99], [2.84, 1.73, 17.17], [4.44, 9.39, 17.35], [2.76, 8.4, 18.05], [0.0, 3.53, 18.05], [1.08, 7.41, 18.74], [2.67, 5.33, 18.92], [2.22, 0.33, 19.1], [1.68, 3.17, 19.2], [4.44, 2.21, 19.2], [4.98, 5.05, 19.31], [5.43, 0.05, 19.48], [3.83, 7.71, 19.66], [0.0, 6.72, 20.36], [2.76, 1.85, 20.36], [1.68, 5.73, 21.06], [0.08, 3.65, 21.24], [0.54, 8.39, 21.41], [1.08, 1.49, 21.52], [3.83, 0.53, 21.52], [3.29, 3.37, 21.62], [2.84, 8.11, 21.8], [4.44, 6.03, 21.98], [2.76, 5.04, 22.68], [0.0, 0.17, 22.68], [1.08, 4.05, 23.37], [2.67, 1.97, 23.55], [2.22, 6.71, 23.73], [1.68, 9.55, 23.83], [4.44, 8.59, 23.83], [4.96, 1.62, 23.99], [5.43, 6.43, 24.11], [3.83, 4.3, 24.26], [5.51, 3.34, 24.99], [2.75, 8.25, 25.01], [1.66, 2.36, 25.63], [5.5, 0.21, 26.04], [0.49, 5.01, 25.99], [1.03, 7.84, 26.0], [3.9, 6.91, 26.02], [3.17, 0.03, 26.35], [2.8, 4.85, 26.35], [4.44, 2.69, 26.61], [2.62, 1.82, 27.29], [5.49, 6.63, 27.29], [1.04, 0.93, 28.02], [2.64, 8.61, 28.43], [2.06, 3.48, 28.23], [1.81, 6.41, 28.18], [4.4, 5.2, 28.29], [5.01, 8.27, 28.16], [5.4, 3.01, 28.72], [3.55, 1.29, 29.1], [2.77, 5.16, 29.45], [4.61, 1.27, 48.84], [4.97, 9.38, 48.44], [1.03, 8.66, 48.4], [3.76, 8.5, 47.48], [3.92, 1.84, 47.28], [2.13, 9.18, 47.08], [2.25, 1.21, 46.82], [4.96, 1.44, 45.88], [1.12, 1.87, 45.54], [1.45, 8.51, 45.53], [1.53, 1.21, 43.89], [1.87, 9.18, 43.88], [3.52, 8.73, 43.5], [0.74, 8.52, 42.6], [0.9, 1.88, 42.32], [4.6, 9.18, 42.19], [4.76, 1.21, 41.9], [2.0, 1.42, 41.03], [3.64, 1.87, 40.62], [3.96, 8.51, 40.61], [4.0, 1.21, 38.97], [4.33, 9.18, 38.95], [0.48, 8.73, 38.57], [3.2, 8.52, 37.68], [3.36, 1.88, 37.39], [1.55, 9.18, 37.26], [1.72, 1.21, 36.97], [4.46, 1.42, 36.1], [0.59, 1.87, 35.7], [0.9, 8.52, 35.69], [0.95, 1.2, 34.02], [1.32, 9.18, 34.03], [3.03, 8.87, 33.77], [0.2, 8.52, 32.72], [0.32, 1.89, 32.46], [4.01, 9.19, 32.33], [4.2, 1.23, 31.98], [1.37, 1.68, 31.01], [3.1, 1.96, 30.7], [3.18, 8.5, 30.89], [4.61, 6.14, 48.84], [4.97, 4.51, 48.44], [1.03, 3.79, 48.4], [3.76, 3.63, 47.48], [3.92, 6.71, 47.28], [2.13, 4.31, 47.08], [2.25, 6.08, 46.82], [4.96, 6.31, 45.88], [1.12, 6.74, 45.54], [1.45, 3.64, 45.53], [1.53, 6.08, 43.89], [1.87, 4.31, 43.88], [3.52, 3.86, 43.5], [0.74, 3.65, 42.6], [0.9, 6.75, 42.32], [4.6, 4.31, 42.19], [4.76, 6.08, 41.9], [2.0, 6.29, 41.03], [3.64, 6.74, 40.62], [3.96, 3.64, 40.61], [4.0, 6.08, 38.97], [4.33, 4.31, 38.95], [0.48, 3.86, 38.57], [3.2, 3.65, 37.68], [3.36, 6.75, 37.39], [1.55, 4.31, 37.26], [1.72, 6.08, 36.97], [4.46, 6.29, 36.1], [0.59, 6.74, 35.7], [0.91, 3.64, 35.7], [1.06, 6.08, 34.08], [1.32, 4.3, 34.05], [2.92, 3.74, 33.63], [0.17, 3.64, 32.81], [0.31, 6.72, 32.55], [4.04, 4.28, 32.38], [4.13, 6.09, 32.38], [1.38, 6.07, 31.29], [3.08, 6.75, 31.04], [3.64, 3.71, 30.69]], "relaxed_positions_A": [[0.21, 6.91, 7.16], [1.54, 5.68, 7.16], [5.51, 3.32, 7.54], [0.37, 8.79, 7.32], [1.34, 1.52, 7.75], [4.05, 1.09, 7.76], [3.32, 3.77, 7.8], [2.81, 8.91, 7.94], [4.05, 6.74, 8.04], [2.7, 5.4, 8.76], [0.07, 0.42, 8.78], [1.06, 4.32, 9.44], [2.74, 2.34, 9.63], [2.1, 7.17, 9.74], [1.75, 0.13, 9.97], [4.41, 8.94, 9.99], [5.1, 2.09, 9.95], [5.36, 6.79, 10.23], [3.85, 4.76, 10.4], [0.02, 3.71, 11.11], [2.74, 8.56, 11.11], [1.68, 2.71, 11.8], [0.08, 0.63, 11.98], [0.54, 5.37, 12.15], [1.08, 8.22, 12.26], [3.83, 7.25, 12.26], [3.29, 0.35, 12.36], [2.84, 5.09, 12.54], [4.44, 3.01, 12.72], [2.76, 2.02, 13.42], [0.0, 6.89, 13.42], [1.08, 1.03, 14.11], [2.67, 8.69, 14.29], [2.22, 3.69, 14.47], [1.68, 6.54, 14.57], [4.44, 5.57, 14.57], [4.98, 8.41, 14.68], [5.43, 3.41, 14.86], [3.83, 1.33, 15.03], [0.0, 0.34, 15.73], [2.76, 5.21, 15.73], [1.68, 9.09, 16.43], [0.08, 7.01, 16.61], [0.54, 2.01, 16.78], [1.08, 4.86, 16.89], [3.83, 3.89, 16.89], [3.29, 6.73, 16.99], [2.84, 1.73, 17.17], [4.44, 9.39, 17.35], [2.76, 8.4, 18.05], [0.0, 3.53, 18.05], [1.08, 7.41, 18.74], [2.67, 5.33, 18.92], [2.22, 0.33, 19.1], [1.68, 3.17, 19.2], [4.44, 2.21, 19.2], [4.98, 5.05, 19.31], [5.43, 0.05, 19.48], [3.83, 7.71, 19.66], [0.0, 6.72, 20.36], [2.76, 1.85, 20.36], [1.68, 5.73, 21.06], [0.08, 3.65, 21.24], [0.54, 8.39, 21.41], [1.08, 1.49, 21.52], [3.83, 0.53, 21.52], [3.29, 3.37, 21.62], [2.84, 8.11, 21.8], [4.44, 6.03, 21.98], [2.76, 5.04, 22.68], [0.0, 0.17, 22.68], [1.08, 4.05, 23.37], [2.67, 1.97, 23.55], [2.22, 6.71, 23.73], [1.68, 9.55, 23.83], [4.44, 8.59, 23.83], [4.99, 1.64, 24.0], [5.43, 6.44, 24.09], [3.83, 4.3, 24.25], [5.51, 3.35, 24.99], [2.75, 8.24, 25.01], [1.67, 2.39, 25.63], [5.5, 0.2, 26.02], [0.47, 5.03, 25.99], [1.04, 7.83, 26.02], [3.91, 6.89, 26.03], [3.16, 0.01, 26.36], [2.8, 4.82, 26.33], [4.43, 2.67, 26.6], [2.62, 1.8, 27.28], [5.5, 6.61, 27.3], [1.03, 0.91, 28.02], [2.59, 8.63, 28.46], [2.08, 3.46, 28.22], [1.76, 6.37, 28.21], [4.4, 5.19, 28.28], [5.01, 8.22, 28.16], [5.41, 2.97, 28.73], [3.54, 1.26, 29.1], [2.77, 5.13, 29.43], [4.63, 1.28, 48.86], [4.99, 9.39, 48.45], [1.05, 8.67, 48.41], [3.78, 8.51, 47.49], [3.93, 1.85, 47.29], [2.14, 9.19, 47.09], [2.26, 1.22, 46.84], [4.98, 1.45, 45.9], [1.13, 1.88, 45.55], [1.47, 8.53, 45.54], [1.55, 1.22, 43.9], [1.88, 9.19, 43.89], [3.54, 8.74, 43.51], [0.75, 8.53, 42.62], [0.91, 1.89, 42.33], [4.62, 9.19, 42.2], [4.78, 1.22, 41.91], [2.01, 1.43, 41.04], [3.65, 1.88, 40.63], [3.97, 8.53, 40.62], [4.01, 1.22, 38.98], [4.35, 9.19, 38.97], [0.49, 8.74, 38.59], [3.22, 8.53, 37.69], [3.38, 1.89, 37.4], [1.57, 9.19, 37.27], [1.73, 1.22, 36.99], [4.48, 1.43, 36.11], [0.61, 1.88, 35.71], [0.92, 8.53, 35.7], [0.95, 1.22, 34.03], [1.32, 9.19, 34.03], [3.02, 8.86, 33.76], [0.2, 8.53, 32.73], [0.32, 1.9, 32.47], [4.01, 9.19, 32.32], [4.2, 1.23, 31.97], [1.35, 1.69, 31.0], [3.09, 1.96, 30.69], [3.19, 8.51, 30.87], [4.63, 6.15, 48.86], [4.99, 4.52, 48.45], [1.05, 3.8, 48.41], [3.78, 3.64, 47.49], [3.93, 6.72, 47.29], [2.14, 4.32, 47.09], [2.26, 6.09, 46.84], [4.98, 6.32, 45.9], [1.13, 6.75, 45.55], [1.47, 3.66, 45.54], [1.55, 6.09, 43.9], [1.88, 4.32, 43.89], [3.54, 3.87, 43.51], [0.75, 3.66, 42.62], [0.91, 6.76, 42.33], [4.62, 4.32, 42.2], [4.78, 6.09, 41.91], [2.01, 6.3, 41.04], [3.65, 6.75, 40.63], [3.97, 3.66, 40.62], [4.01, 6.09, 38.98], [4.35, 4.32, 38.97], [0.49, 3.87, 38.59], [3.22, 3.66, 37.69], [3.38, 6.76, 37.4], [1.57, 4.32, 37.27], [1.73, 6.09, 36.99], [4.48, 6.3, 36.11], [0.61, 6.75, 35.71], [0.93, 3.65, 35.71], [1.06, 6.1, 34.08], [1.32, 4.31, 34.06], [2.92, 3.73, 33.62], [0.18, 3.66, 32.81], [0.31, 6.74, 32.56], [4.05, 4.3, 32.39], [4.13, 6.1, 32.37], [1.38, 6.11, 31.29], [3.08, 6.75, 31.03], [3.63, 3.72, 30.69]], "largest_force_eV_per_A": 0.052}, "notes_on_the_results": {"warnings": ["LaRhO₃'s bare levels, and so the dipole, are those of its partly filled plane, and may be far from a real surface's. So may the line-up, where the crystals hardly bond.", "The joined cell has next to no gap in r²SCAN, so the offsets depend on how the states there are filled."]}, "run_times": ["structure search with the learned potential PET-MAD and D3 (180 atoms): 473 s on 16 vCPUs (AMD EPYC).", "r²SCAN+rVV10 potentials and edges of a bulk crystal in our DFT code, 2 runs (10 to 20 atoms): 5 to 6 s each on 16 vCPUs (AMD EPYC).", "HSE06 band edges of a bulk crystal in our DFT code (20 atoms): 7 s on 60 vCPUs (AMD EPYC).", "HSE06 band edges of a bulk crystal in our DFT code (10 atoms): 33 s on 16 vCPUs (AMD EPYC).", "r²SCAN+rVV10 relaxation of a slab in our DFT code, 3 runs (80 to 180 atoms): 61 to 660 s each on 16 vCPUs (AMD EPYC).", "r²SCAN+rVV10 single point of a slab in our DFT code, 3 runs (80 to 180 atoms): 24 to 156 s each on 16 vCPUs (AMD EPYC)."]}